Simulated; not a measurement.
{"formula": "LiBaGdO3", "space_group": "Cmcm", "property": "effective masses", "method": {"name": "r²SCAN without spin–orbit coupling or phonons, as the bare bands' conductivity masses, averaged over each edge's carriers at 300 K", "program": "The DFT code and BoltzTraP2 26.3.1", "known_error": "We have no test on magnets or on bands as narrow as its holes', whose masses depend strongly on the functional, and whose real carriers often hop as small polarons."}, "notes": ["A carrier's mass is the harmonic mean over directions.", "The distance to the next band is the least at one k-point, among the states within 0.1 eV of the edge.", "The masses are averaged over magnetic domains.", "Spin–orbit coupling on its heavy atoms can change the masses markedly.", "The moments are held in their order, which a real crystal may have lost at 300 K. Another order, even of nearly the same energy, can halve or double a heavy mass.", "The remaining notes are on the crystal's structure and ground state.", "The gap in r²SCAN is typically 20 to 30% too narrow, by our tests.", "r²SCAN can choose the wrong magnetic order, or give one to a crystal that really has none."], "structure": {"cell": {"a": 3.531, "b": 11.575, "c": 8.844}, "sites": [["Li", "4c", 0, 0.4687, 0.25], ["Ba", "4c", 0, 0.7422, 0.25], ["Gd", "4a", 0, 0, 0], ["O", "4c", 0, 0.0587, 0.25], ["O", "8f", 0, 0.3795, 0.0708]], "relaxed_in": "r²SCAN", "starting_structure": "a guess, made by putting other elements into another crystal's structure, and relaxing or resizing it with learned potentials"}, "values": {"electron_mass_mₑ": 0.61, "electron_masses_by_direction_mₑ": {"along a": 0.36, "along b": 0.78, "along c": 1.1}, "electron_density_of_states_mass_mₑ": 0.67, "effective_density_of_conduction_states_at_300_K_per_cm3": 1.4e+19, "distance_to_the_next_conduction_band_of_its_spin_eV": 0.69, "hole_mass_mₑ": 3.2, "hole_masses_by_direction_mₑ": {"along a": 2.3, "along b": 2.8, "along c": 7.6}, "hole_density_of_states_mass_mₑ": 5.5, "effective_density_of_valence_states_at_300_K_per_cm3": 3.2e+20, "distance_to_the_next_valence_band_of_its_spin_eV": 0.0}, "ground_state": {"method": "r²SCAN", "program": "dft", "energy_above_hull_meV_per_atom": 0, "magnetic_order": "antiferromagnetic"}, "notes_on_the_results": {"notes": ["The magnetic cell is twice as large as the crystal's primitive cell. That folds the bands, so the next band can be the same one, brought from another wavevector."]}, "run_times": {"this_property": ["r²SCAN single point with band energies, 6 runs (24 atoms, 144 k-points, spin-polarised): from 18 s (bands at 1 k-point) to 89 s (bands at 320 k-points) on 16 vCPUs (AMD EPYC), summing to 6.0 min.", "BoltzTraP2, band interpolation and Boltzmann transport (24 atoms, 20 bands, 554 irreducible k-points): 8 s on 4 vCPUs (AMD EPYC).", "Together these used 96 vCPU-minutes."]}}